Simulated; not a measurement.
{"material": "Fm-3m Cu(111) on Pnna BiTaO₄(110)", "family": "metals on semiconductors and insulators", "design": {"substrate": "BiTaO4", "film": "Cu", "fit": 1}, "method": "One abrupt interface between two stoichiometric slabs in vacuum, at 0 K, with the film strained to the substrate. Indices are on the axes of each space group's standard setting. Each crystal was relaxed beforehand in r²SCAN+rVV10 in VASP. The learned potential PET-MAD ranked its faces and endings, and with D3 chose the arrangement, and but for magnetic metals and some other magnets set the film's thinning and inner displacements and each slab's far face, which DFT holds as they are. r²SCAN+rVV10 in our DFT code (PAW, 480 eV, dipole correction) relaxed up to 6 Å on each side of the interface, and the same atoms of each slab alone, for up to three pairs of endings. The values are those of the pair with the highest work of separation less the cost of its two cuts, which is the potential's less what the bare slabs gain in DFT. Band edges are those of the unstrained bulk crystals in HSE06, plus any spin–orbit shift from r²SCAN in VASP, lined up by the atoms' potentials in each slab's middle, and followed to the interface along any field there.", "check_against_measurements": {"summary": "The barriers were compared with published measurements on 249 pairs, whatever face was measured and with a pair's two barriers related by its measured gap, and were 0.45 eV off for electrons and 0.53 for holes (root mean square), with the largest misses on wide gaps. Their differences between two substrates under one metal beat predicting none, though for electrons only narrowly without the gaps of over 5 eV, but those between two metals on one substrate didn't: they were 0.44 eV off against 0.38, though 70% of those measured at 0.2 eV or more had the right sign. The works were compared with those of 62 pairs, mostly from liquid drops on ceramics or glass and then raised by 28% (the median by which the solid metals' calculated surface energies exceed their liquids' measured surface tensions), and were 0.76 J/m² too high on average, most of all on nitrides, SiC and diamond, and their differences were worse than predicting none (1.04 against 0.54 J/m²). The dipole is unchecked. Where two metals' barriers were calculated to differ by 0.65 eV or more, the measured difference was typically a third of that, so a ranking of metals is the calculation's, and may not hold in real contacts. The 25 electron barriers that were calculated at 0.6 eV or less, with 1.5 eV or more for holes, were 0.5 eV too low on average. About a fifth of the library was added after this comparison: most of its magnets, ordered alloys and semimetals, every crystal of over 24 atoms, and those with Pr, Nd or a noble gas. Eleven electron barriers with those metals, seven of them Cr's, were then 0.77 eV off, or 0.43 without Cr on BN, which was 2.2 eV too low. Three more were stopped unfinished.", "properties": {"electron barrier": {"bar": "missed, with an error in a change of substrate of 0.63 eV, against a bar of 0.40 and 1.31 for predicting no change", "least_change_taken_as_resolved": "0.65 eV"}, "hole barrier": {"bar": "missed, with an error in a change of substrate of 0.80 eV, against a bar of 0.40 and 1.71 for predicting no change", "least_change_taken_as_resolved": "0.8 eV"}}, "failed": {"a barrier's change between two metals on one substrate": "an error of 0.44 eV, against a bar of 0.40 and 0.38 for predicting no change", "work of separation": "an error in a change of 1.04 J/m², against a bar of 0.45 and 0.54 for predicting no change"}}, "warnings": ["Nothing tests how far the two crystals would react in time, or whether this interface could be grown. Other faces, endings or oxygen contents can give very different values."], "caution": "Some of these results are doubtful; see the notes after them.", "substrate": {"formula": "BiTaO4", "space_group": "Pnna", "lattice_lengths_A": [5.634, 11.756, 4.963], "face": "(110)", "cells_in_the_ending": 1, "outer_planes_before_relaxing": "O, O at 0.6 Å, O at 0.9 Å, Ta at 1.4 Å (the cut goes through a plane of TaO₂, and leaves it partly filled, with O)", "on_the_relaxed_bare_face": "each element's outermost atom lies at a depth of 0.0 Å for O, 0.9 Å for Bi and 1.3 Å for Ta", "hse06_gap_eV": 4.21, "r2scan_rvv10_gap_without_spin_orbit_coupling_eV": 3.47, "spin_orbit_coupling_included": true, "bare_ionisation_energy_eV": 7.57, "bare_electron_affinity_eV": 3.36}, "film": {"formula": "Cu", "space_group": "Fm-3m", "lattice_lengths_A": [3.569, 3.569, 3.569], "face": "(111)", "cells_in_the_ending": 1, "outer_planes_before_relaxing": "Cu, Cu at 2.1 Å", "note": "The lattice lengths are the unstrained crystal's, and the bare levels the strained film's.", "bare_work_function_eV": 4.96}, "fit": "12 cells of Cu(111) on 1 of BiTaO₄(110), with [10-1] along [001], in 64.7 Å² and 168 atoms; the film is strained by −0.6% and −1.7% in the plane and +0.8% along its normal", "values": {"electron_barrier_eV": 1.34, "hole_barrier_eV": 2.88, "work_of_separation_J_per_m2": 1.03, "shortest_distance_across_A": 1.94, "interface_dipole_eV": 0.26}, "standard_errors": {}, "definitions": {"electron_barrier_eV": "The substrate's conduction edge less the Fermi level.", "hole_barrier_eV": "The Fermi level less the substrate's valence edge.", "work_of_separation_J_per_m2": "The energy to part the interface into two relaxed slabs, with the film still strained.", "shortest_distance_across_A": "The shortest distance between an atom of the substrate and one of the film.", "interface_dipole_eV": "How far joining raises the film's levels against the substrate's, from where a common vacuum level puts them."}, "search": ["the learned potential PET-MAD, with D3's dispersion, relaxed 32 placings of 2 pairs of endings, and has a work of separation of 1.11 J/m² for this one", "BiTaO₄ ends, before relaxing and in one cell of its face, in O, O at 0.6 Å, O at 0.9 Å, Ta at 1.4 Å (the cut goes through a plane of TaO₂, and leaves it partly filled, with O)"], "other_endings": ["in the same DFT with BiTaO₄ ending in O, O at 0.3 Å, TaO at 1.0 Å, O at 1.2 Å (the cut goes through a plane of O₂, and leaves it partly filled, with O), which ranks 0.05 J/m² behind: electron barrier 0.92 eV, hole barrier 3.29 eV, dipole +0.65 eV and work of separation 1.11 J/m², with a bare ionisation energy of 7.60 eV for BiTaO₄ and Cu–O nearest across (its joined cell's furthest atom, of Bi, moved 0.46 Å; less sure, for a rearranged bare slab)"], "bonding": "shortest distance across 1.94 Å (Cu–O, the film's atom first); contacts within 1.17 times their covalent radii and 0.7 Å of both atoms' shortest: Cu–O 10.8 per nm² at 1.94–2.25 Å, Cu–Bi 6.2 per nm² at 2.74–3.27 Å", "structure": {"cell_A": [[4.963, 0.0, 0.0], [0.0, 13.036, 0.0], [0.0, 0.0, 48.0]], "symbols": "O O O Ta O Bi Bi O O Ta O O O O Ta O O Bi Bi O O Ta O O O O Ta O O Bi Bi O O Ta O O O O Ta O O Bi Bi O O Ta O O O O Ta O O Bi Bi O O Ta O O O O Ta O O Bi Bi O O Ta O O O O Ta O O Bi Bi O O Ta O O O O Ta O O Bi Bi O Ta O O O Cu Cu Cu Cu Cu Cu Cu Cu Cu Cu Cu Cu Cu Cu Cu Cu Cu Cu Cu Cu Cu Cu Cu Cu Cu Cu Cu Cu Cu Cu Cu Cu Cu Cu Cu Cu Cu Cu Cu Cu Cu Cu Cu Cu Cu Cu Cu Cu Cu Cu Cu Cu Cu Cu Cu Cu Cu Cu Cu Cu Cu Cu Cu Cu Cu Cu Cu Cu Cu Cu Cu Cu", "substrate_atoms": 96, "positions_from_the_learned_potential_A": [[0.33, 6.96, 7.4], [2.77, 7.68, 8.24], [2.07, 4.62, 8.09], [1.55, 6.36, 8.72], [0.63, 11.39, 8.87], [4.55, 8.73, 8.26], [1.24, 3.18, 9.34], [0.46, 7.68, 9.86], [0.18, 4.95, 9.92], [1.28, 11.92, 10.44], [2.55, 6.12, 10.46], [2.14, 0.59, 10.35], [2.87, 3.33, 10.65], [2.46, 10.62, 11.04], [3.78, 5.04, 11.36], [4.8, 12.25, 11.62], [4.73, 9.52, 11.69], [1.17, 8.03, 11.95], [3.47, 1.34, 11.87], [4.56, 6.51, 12.34], [4.95, 3.73, 12.41], [3.73, 10.77, 12.68], [2.55, 4.85, 12.97], [2.76, 12.54, 13.07], [1.99, 2.02, 13.27], [2.49, 9.66, 13.58], [1.24, 3.77, 13.85], [0.04, 10.88, 14.1], [0.44, 8.12, 14.2], [3.84, 6.7, 14.54], [1.36, 0.18, 14.54], [0.44, 5.27, 14.87], [0.04, 2.51, 14.97], [1.24, 9.62, 15.23], [2.45, 3.68, 15.53], [2.04, 11.36, 15.76], [2.92, 0.81, 15.86], [2.52, 8.5, 16.08], [3.72, 2.55, 16.39], [4.93, 9.66, 16.64], [4.52, 6.91, 16.74], [1.12, 5.48, 17.08], [3.6, 12.0, 17.08], [4.52, 4.05, 17.41], [4.93, 1.29, 17.51], [3.72, 8.41, 17.77], [2.52, 2.46, 18.07], [2.92, 10.14, 18.3], [2.04, 12.63, 18.4], [2.45, 7.28, 18.62], [1.24, 1.33, 18.93], [0.04, 8.44, 19.18], [0.44, 5.69, 19.28], [3.84, 4.26, 19.62], [1.36, 10.78, 19.62], [0.44, 2.83, 19.95], [0.04, 0.08, 20.05], [1.24, 7.19, 20.31], [2.45, 1.24, 20.61], [2.04, 8.93, 20.84], [2.92, 11.41, 20.94], [2.52, 6.06, 21.16], [3.72, 0.11, 21.47], [4.93, 7.23, 21.72], [4.52, 4.47, 21.82], [1.12, 3.04, 22.16], [3.6, 9.56, 22.16], [4.52, 1.62, 22.49], [4.93, 11.9, 22.59], [3.73, 5.98, 22.81], [2.49, 0.09, 23.16], [2.96, 7.73, 23.43], [2.21, 10.25, 23.65], [2.46, 4.91, 23.75], [1.23, 11.98, 23.98], [0.08, 6.06, 24.22], [0.39, 3.26, 24.37], [3.84, 1.72, 24.7], [1.46, 8.31, 24.82], [0.26, 0.21, 25.04], [0.12, 10.54, 25.11], [1.17, 4.77, 25.32], [2.47, 12.08, 25.7], [2.05, 6.48, 26.04], [2.82, 9.13, 26.38], [2.42, 3.6, 26.18], [3.66, 10.81, 26.27], [4.75, 4.86, 26.7], [4.55, 1.97, 26.92], [0.92, 0.44, 27.89], [3.69, 6.7, 27.47], [4.29, 11.47, 27.88], [3.55, 3.38, 27.78], [2.69, 5.11, 28.41], [2.35, 2.14, 28.59], [4.9, 3.68, 29.13], [0.16, 7.98, 40.6], [1.4, 8.71, 38.56], [1.4, 7.28, 36.51], [0.16, 8.02, 34.44], [1.41, 8.78, 32.4], [1.4, 7.37, 30.33], [1.4, 10.16, 40.6], [2.64, 10.89, 38.56], [2.64, 9.45, 36.51], [1.4, 10.2, 34.43], [2.67, 10.94, 32.34], [2.65, 9.48, 30.33], [2.64, 7.98, 40.6], [3.88, 8.71, 38.56], [3.88, 7.28, 36.51], [2.64, 8.02, 34.45], [3.89, 8.76, 32.4], [3.89, 7.38, 30.32], [3.88, 10.16, 40.6], [0.15, 10.89, 38.56], [0.16, 9.45, 36.51], [3.88, 10.19, 34.44], [0.14, 10.95, 32.33], [0.18, 9.49, 30.33], [0.16, 12.33, 40.6], [1.4, 0.02, 38.56], [1.4, 11.63, 36.51], [0.15, 12.36, 34.45], [1.41, 0.05, 32.44], [1.44, 11.64, 30.34], [1.4, 1.46, 40.6], [2.64, 2.2, 38.56], [2.64, 0.76, 36.51], [1.4, 1.49, 34.5], [2.62, 2.21, 32.46], [2.66, 0.73, 30.35], [2.64, 12.33, 40.6], [3.88, 0.02, 38.56], [3.88, 11.63, 36.51], [2.64, 12.35, 34.46], [3.86, 0.04, 32.4], [3.91, 11.62, 29.97], [3.88, 1.46, 40.6], [0.15, 2.2, 38.56], [0.16, 0.76, 36.51], [3.88, 1.49, 34.48], [0.17, 2.21, 32.49], [0.15, 0.69, 30.44], [0.16, 3.64, 40.6], [1.4, 4.37, 38.56], [1.4, 2.93, 36.51], [0.16, 3.68, 34.47], [1.4, 4.4, 32.39], [1.41, 2.91, 30.36], [1.4, 5.81, 40.6], [2.64, 6.54, 38.56], [2.64, 5.11, 36.51], [1.4, 5.85, 34.45], [2.64, 6.59, 32.4], [2.62, 5.22, 30.38], [2.64, 3.64, 40.6], [3.88, 4.37, 38.56], [3.88, 2.93, 36.51], [2.64, 3.67, 34.48], [3.87, 4.44, 32.46], [3.86, 2.9, 30.6], [3.88, 5.81, 40.6], [0.15, 6.54, 38.56], [0.16, 5.11, 36.51], [3.88, 5.86, 34.47], [0.16, 6.58, 32.38], [0.15, 5.23, 30.36]], "relaxed_positions_A": [[0.33, 6.96, 7.4], [2.77, 7.68, 8.24], [2.07, 4.62, 8.09], [1.55, 6.36, 8.72], [0.63, 11.39, 8.87], [4.55, 8.73, 8.26], [1.24, 3.18, 9.34], [0.46, 7.68, 9.86], [0.18, 4.95, 9.92], [1.28, 11.92, 10.44], [2.55, 6.12, 10.46], [2.14, 0.59, 10.35], [2.87, 3.33, 10.65], [2.46, 10.62, 11.04], [3.78, 5.04, 11.36], [4.8, 12.25, 11.62], [4.73, 9.52, 11.69], [1.17, 8.03, 11.95], [3.47, 1.34, 11.87], [4.56, 6.51, 12.34], [4.95, 3.73, 12.41], [3.73, 10.77, 12.68], [2.55, 4.85, 12.97], [2.76, 12.54, 13.07], [1.99, 2.02, 13.27], [2.49, 9.66, 13.58], [1.24, 3.77, 13.85], [0.04, 10.88, 14.1], [0.44, 8.12, 14.2], [3.84, 6.7, 14.54], [1.36, 0.18, 14.54], [0.44, 5.27, 14.87], [0.04, 2.51, 14.97], [1.24, 9.62, 15.23], [2.45, 3.68, 15.53], [2.04, 11.36, 15.76], [2.92, 0.81, 15.86], [2.52, 8.5, 16.08], [3.72, 2.55, 16.39], [4.93, 9.66, 16.64], [4.52, 6.91, 16.74], [1.12, 5.48, 17.08], [3.6, 12.0, 17.08], [4.52, 4.05, 17.41], [4.93, 1.29, 17.51], [3.72, 8.41, 17.77], [2.52, 2.46, 18.07], [2.92, 10.14, 18.3], [2.04, 12.63, 18.4], [2.45, 7.28, 18.62], [1.24, 1.33, 18.93], [0.04, 8.44, 19.18], [0.44, 5.69, 19.28], [3.84, 4.26, 19.62], [1.36, 10.78, 19.62], [0.44, 2.83, 19.95], [0.04, 0.08, 20.05], [1.24, 7.19, 20.31], [2.45, 1.24, 20.61], [2.04, 8.93, 20.84], [2.92, 11.41, 20.94], [2.52, 6.06, 21.16], [3.72, 0.11, 21.47], [4.93, 7.23, 21.72], [4.52, 4.47, 21.82], [1.12, 3.04, 22.16], [3.6, 9.56, 22.16], [4.52, 1.62, 22.49], [4.93, 11.9, 22.59], [3.72, 5.97, 22.84], [2.47, 0.09, 23.13], [2.96, 7.72, 23.43], [2.21, 10.26, 23.63], [2.48, 4.88, 23.73], [1.24, 11.99, 24.0], [0.11, 6.04, 24.19], [0.44, 3.24, 24.33], [3.86, 1.77, 24.73], [1.39, 8.26, 24.77], [0.27, 0.22, 25.04], [0.12, 10.54, 25.12], [1.19, 4.79, 25.37], [2.49, 12.11, 25.69], [1.95, 6.51, 26.03], [2.72, 9.16, 26.36], [2.45, 3.58, 26.17], [3.65, 10.81, 26.29], [4.81, 4.69, 26.67], [4.52, 1.93, 26.97], [1.03, 0.59, 27.79], [3.02, 7.15, 27.93], [4.25, 11.39, 27.92], [3.62, 3.54, 27.75], [2.65, 5.07, 28.47], [2.4, 2.16, 28.61], [4.96, 3.72, 29.15], [0.25, 8.01, 40.66], [1.49, 8.75, 38.61], [1.5, 7.31, 36.57], [0.26, 8.05, 34.49], [1.5, 8.77, 32.43], [1.51, 7.4, 30.28], [1.49, 10.19, 40.66], [2.73, 10.92, 38.61], [2.74, 9.48, 36.57], [1.5, 10.23, 34.47], [2.76, 10.95, 32.35], [2.75, 9.5, 30.36], [2.73, 8.01, 40.66], [3.97, 8.75, 38.61], [3.98, 7.31, 36.57], [2.74, 8.05, 34.5], [3.99, 8.79, 32.45], [4.03, 7.39, 30.47], [3.98, 10.19, 40.66], [0.25, 10.92, 38.61], [0.26, 9.48, 36.57], [3.98, 10.23, 34.48], [0.25, 10.95, 32.36], [0.27, 9.52, 30.36], [0.25, 12.36, 40.66], [1.49, 0.06, 38.61], [1.5, 11.66, 36.57], [0.25, 12.39, 34.47], [1.51, 0.06, 32.44], [1.52, 11.66, 30.35], [1.49, 1.5, 40.66], [2.73, 2.23, 38.61], [2.74, 0.79, 36.57], [1.5, 1.52, 34.53], [2.72, 2.22, 32.47], [2.75, 0.77, 30.34], [2.73, 12.36, 40.66], [3.97, 0.06, 38.61], [3.98, 11.66, 36.57], [2.74, 12.39, 34.49], [3.97, 0.05, 32.38], [3.99, 11.63, 29.96], [3.98, 1.5, 40.66], [0.25, 2.23, 38.61], [0.26, 0.79, 36.57], [3.98, 1.52, 34.51], [0.27, 2.21, 32.48], [0.26, 0.71, 30.42], [0.25, 3.67, 40.66], [1.49, 4.4, 38.61], [1.5, 2.97, 36.57], [0.26, 3.7, 34.51], [1.5, 4.39, 32.41], [1.5, 2.93, 30.34], [1.49, 5.84, 40.66], [2.73, 6.57, 38.61], [2.74, 5.14, 36.57], [1.5, 5.87, 34.5], [2.74, 6.6, 32.44], [2.72, 5.21, 30.43], [2.73, 3.67, 40.66], [3.97, 4.4, 38.61], [3.98, 2.97, 36.57], [2.74, 3.7, 34.52], [3.97, 4.44, 32.48], [3.95, 2.91, 30.59], [3.98, 5.84, 40.66], [0.25, 6.57, 38.61], [0.26, 5.14, 36.57], [3.98, 5.88, 34.51], [0.29, 6.59, 32.43], [0.26, 5.25, 30.38]], "largest_force_eV_per_A": 0.033}, "notes_on_the_results": {"known_limit": "Against measurements of liquid metals on crystals with a gap, this method's works of separation did worse than predicting no change. They are those of ideal, clean faces, and can be many times the measured ones, above all on diamond, SiC and nitrides. ", "warnings": ["BiTaO₄'s bare levels, and so the dipole, are those of its partly filled plane, and may be far from a real surface's. So may the line-up, where the crystals hardly bond.", "Alone, the slab of BiTaO₄ has rearranged, moving an atom of Bi by 1.4 Å. Its bare levels are that slab's, and the work is measured against it."]}, "run_times": ["structure search with the learned potential PET-MAD and D3 (168 atoms): 627 s on 16 vCPUs (AMD EPYC).", "r²SCAN+rVV10 potentials and edges of a bulk crystal in our DFT code (24 atoms): 6 s on 16 vCPUs (AMD EPYC).", "HSE06 band edges of a bulk crystal in our DFT code (24 atoms): 16 s on 60 vCPUs (AMD EPYC).", "r²SCAN+rVV10 relaxation of a slab in our DFT code, 6 runs (72 to 168 atoms): 139 to 4,024 s each on 16 vCPUs (AMD EPYC, Intel Xeon).", "r²SCAN+rVV10 single point of a slab in our DFT code, 2 runs (168 atoms): 473 to 606 s each on 60 vCPUs (Intel Xeon).", "r²SCAN+rVV10 single point of a slab in our DFT code, 3 runs (72 to 96 atoms): 166 to 216 s each on 16 vCPUs (AMD EPYC, Intel Xeon)."]}